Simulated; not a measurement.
{"series": "Mn in silicides, between the sites", "what_changes": "the host", "about": "These values are gathered from the members' own records, and the series may have further members that aren't given here. A pair of members is compared in the methods that have both. The methods disagree on it if two put it in opposite orders, each by more than any stated margin, and it's otherwise too close to tell if one is within that margin. Signs are counted likewise. A percentage is null where the mean size is within the margin. Agreement between methods doesn't show that they're right.", "quantities": [{"quantity": "the solution energy from the guest's element, in eV", "methods_and_checks": [{"for": ["C49 TiSi₂", "TiSi", "TiSi₂", "Ti₅Si₃", "CoSi₂", "NiSi", "NiSi₂", "Ni₂Si", "Ni₃Si", "ZrSi₂", "NbSi₂", "MoSi₂", "Mo₃Si", "CsCl-type RuSi", "RhSi", "Pd₂Si", "TaSi₂", "IrSi"], "about": "Calculated in the DFT code at 0 K, at r²SCAN's structures, which began from a learned potential's search. The other methods are single points. These solution energies haven't been checked against measurements."}, {"for": ["VSi₂", "CoSi"], "about": "The other methods are single points. These solution energies haven't been checked against measurements."}], "members": [{"member": "C49 TiSi₂", "r²SCAN": 0.99, "PBEsol": 0.72, "RPBE": 0.59, "optB86b-vdW": 0.63}, {"member": "TiSi", "r²SCAN": 3.2, "PBEsol": 2.7, "RPBE": 2.68, "optB86b-vdW": 2.66}, {"member": "TiSi₂", "r²SCAN": 2.39, "PBEsol": 2.09, "RPBE": 1.95, "optB86b-vdW": 1.91}, {"member": "Ti₅Si₃", "r²SCAN": 1.92, "PBEsol": 1.36, "RPBE": 1.55, "optB86b-vdW": 1.29}, {"member": "VSi₂"}, {"member": "CoSi"}, {"member": "CoSi₂", "r²SCAN": -0.66, "PBEsol": -0.75, "RPBE": -0.61, "optB86b-vdW": -0.57}, {"member": "NiSi", "note": "In its lowest form the guest has taken a host atom's site, and pushed that atom out.", "r²SCAN": 1.35, "PBEsol": 1.15, "RPBE": 1.03, "optB86b-vdW": 1.06}, {"member": "NiSi₂", "r²SCAN": 0.42, "PBEsol": -0.02, "RPBE": 0.21, "optB86b-vdW": 0.18}, {"member": "Ni₂Si", "note": "In its lowest form the guest has taken a host atom's site, and pushed that atom out.", "r²SCAN": 3.37, "PBEsol": 3.71, "RPBE": 3.12, "optB86b-vdW": 3.41}, {"member": "Ni₃Si", "note": "In its lowest form the guest has taken a host atom's site, and pushed that atom out.", "r²SCAN": 3.59, "PBEsol": 4.06, "RPBE": 3.28, "optB86b-vdW": 3.62}, {"member": "ZrSi₂", "r²SCAN": -0.26, "PBEsol": -0.59, "RPBE": -0.49, "optB86b-vdW": -0.52}, {"member": "NbSi₂", "r²SCAN": 2.18, "PBEsol": 1.88, "RPBE": 1.84, "optB86b-vdW": 1.74}, {"member": "MoSi₂", "note": "Its own record lists a doubt.", "r²SCAN": 4.67, "PBEsol": 4.54, "RPBE": 4.27, "optB86b-vdW": 4.23}, {"member": "Mo₃Si", "r²SCAN": 5.51, "PBEsol": 5.0, "RPBE": 4.8, "optB86b-vdW": 4.77}, {"member": "CsCl-type RuSi", "note": "In its lowest form the guest has taken a host atom's site, and pushed that atom out.", "r²SCAN": 6.36, "PBEsol": 6.09, "RPBE": 5.65, "optB86b-vdW": 5.71}, {"member": "RhSi", "r²SCAN": 2.64, "PBEsol": 2.8, "RPBE": 2.48, "optB86b-vdW": 2.52}, {"member": "Pd₂Si", "r²SCAN": 0.19, "PBEsol": 1.08, "RPBE": 0.48, "optB86b-vdW": 0.87}, {"member": "TaSi₂", "r²SCAN": 2.38, "PBEsol": 1.97, "RPBE": 1.91, "optB86b-vdW": 1.84}, {"member": "IrSi", "r²SCAN": 1.55, "PBEsol": 1.64, "RPBE": 1.38, "optB86b-vdW": 1.36}]}, {"quantity": "the migration barrier as an interstitial, along the easiest direction, in eV", "methods_and_checks": [{"for": ["C49 TiSi₂", "TiSi", "TiSi₂", "Ti₅Si₃", "CoSi₂", "NiSi", "NiSi₂", "Ni₂Si", "Ni₃Si", "ZrSi₂", "NbSi₂", "MoSi₂", "Mo₃Si", "CsCl-type RuSi", "RhSi", "Pd₂Si", "TaSi₂", "IrSi"], "about": "Calculated in the DFT code at 0 K, at r²SCAN's structures, which began from a learned potential's search. The other methods are single points. Interstitials' barriers in compounds haven't been checked against measurements."}, {"for": ["VSi₂", "CoSi"], "about": "The other methods are single points. Interstitials' barriers in compounds haven't been checked against measurements."}], "members": [{"member": "C49 TiSi₂", "r²SCAN": 3.45, "PBEsol": 3.91, "RPBE": 3.56, "optB86b-vdW": 3.78}, {"member": "TiSi", "r²SCAN": 1.35, "PBEsol": 1.27, "RPBE": 1.3, "optB86b-vdW": 1.24}, {"member": "TiSi₂", "r²SCAN": 0.6, "PBEsol": 0.84, "RPBE": 0.78, "optB86b-vdW": 0.82}, {"member": "Ti₅Si₃", "r²SCAN": 0.27, "PBEsol": 0.31, "RPBE": 0.2, "optB86b-vdW": 0.26}, {"member": "VSi₂"}, {"member": "CoSi"}, {"member": "CoSi₂", "r²SCAN": 2.88, "PBEsol": 2.99, "RPBE": 2.69, "optB86b-vdW": 2.86}, {"member": "NiSi", "note": "In its lowest form the guest has taken a host atom's site, and pushed that atom out.", "r²SCAN": 2.45, "PBEsol": 2.57, "RPBE": 2.32, "optB86b-vdW": 2.51}, {"member": "NiSi₂", "r²SCAN": 3.68, "PBEsol": 3.86, "RPBE": 3.31, "optB86b-vdW": 3.57}, {"member": "Ni₂Si", "note": "In its lowest form the guest has taken a host atom's site, and pushed that atom out.", "r²SCAN": 1.03, "PBEsol": 0.86, "RPBE": 0.8, "optB86b-vdW": 0.78}, {"member": "Ni₃Si", "note": "In its lowest form the guest has taken a host atom's site, and pushed that atom out.", "r²SCAN": 1.17, "PBEsol": 0.67, "RPBE": 0.76, "optB86b-vdW": 0.66}, {"member": "ZrSi₂", "r²SCAN": 3.46, "PBEsol": 4.03, "RPBE": 3.65, "optB86b-vdW": 3.95}, {"member": "NbSi₂", "r²SCAN": 1.82, "PBEsol": 1.92, "RPBE": 1.86, "optB86b-vdW": 1.91}, {"member": "MoSi₂", "note": "Its own record lists a doubt.", "r²SCAN": 2.02, "PBEsol": 2.04, "RPBE": 2.01, "optB86b-vdW": 2.06}, {"member": "Mo₃Si", "r²SCAN": 0.95, "PBEsol": 0.95, "RPBE": 0.91, "optB86b-vdW": 0.94}, {"member": "CsCl-type RuSi", "note": "In its lowest form the guest has taken a host atom's site, and pushed that atom out.", "r²SCAN": 0.44, "PBEsol": 0.16, "RPBE": 0.22, "optB86b-vdW": 0.17}, {"member": "RhSi", "r²SCAN": 0.59, "PBEsol": 1.14, "RPBE": 0.85, "optB86b-vdW": 1.13}, {"member": "Pd₂Si", "r²SCAN": 2.98, "PBEsol": 3.22, "RPBE": 2.75, "optB86b-vdW": 2.98}, {"member": "TaSi₂", "r²SCAN": 2.17, "PBEsol": 2.3, "RPBE": 2.24, "optB86b-vdW": 2.28}, {"member": "IrSi", "r²SCAN": 1.35, "PBEsol": 1.85, "RPBE": 1.62, "optB86b-vdW": 1.87}]}]}